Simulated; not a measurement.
{"material": "Fm-3m Au(111) on Cmcm InPO₄(011)", "family": "metals on semiconductors and insulators", "design": {"substrate": "InPO4", "film": "Au", "fit": 1}, "method": "One abrupt interface between two stoichiometric slabs in vacuum, at 0 K, with the film strained to the substrate. Indices are on the axes of each space group's standard setting. Each crystal was relaxed beforehand in r²SCAN+rVV10 in VASP. The learned potential PET-MAD ranked its faces and endings, and with D3 chose the arrangement, and but for magnetic metals and some other magnets set the film's thinning and inner displacements and each slab's far face, which DFT holds as they are. r²SCAN+rVV10 in our DFT code (PAW, 480 eV, dipole correction) relaxed up to 6 Å on each side of the interface, and the same atoms of each slab alone, for up to three pairs of endings. The values are those of the pair with the highest work of separation less the cost of its two cuts, which is the potential's less what the bare slabs gain in DFT. That pair's bare substrate is then looked up in a table, made once beforehand, of the slabs that this library's calculations relaxed for the same cut of that face. The lowest in the same cell and on the same k-mesh is taken, unless one on another mesh, or in a smaller cell that tiles this one, is clearly lower. Any with more paired anions is passed over. The table's slab is run as it stands, in this cell and on this k-mesh, and here it's 0.07 J/m² lower than the search's own. So the work of separation, the substrate's bare levels and the dipole are that slab's. The bare film is the search's own, and may not be its lowest. The field that carries the joined cell's band edges to the interface is still fitted with the search's own slab. Band edges are those of the unstrained bulk crystals in HSE06, plus any spin–orbit shift, lined up by the atoms' potentials in each slab's middle, and followed to the interface along any field there. The spin–orbit shifts of InPO₄ are from r²SCAN in VASP.", "check_against_measurements": {"summary": "The barriers were compared with published measurements on 249 pairs, whatever face was measured and with a pair's two barriers related by its measured gap, and were 0.45 eV off for electrons and 0.53 for holes (root mean square), with the largest misses on wide gaps. Their differences between two substrates under one metal beat predicting none, though for electrons only narrowly without the gaps of over 5 eV, but those between two metals on one substrate didn't: they were 0.44 eV off against 0.38, though 70% of those measured at 0.2 eV or more had the right sign. The works were compared with those of 62 pairs, mostly from liquid drops on ceramics or glass and then raised by 28% (the median by which the solid metals' calculated surface energies exceed their liquids' measured surface tensions), and were 0.76 J/m² too high on average, most of all on nitrides, SiC and diamond, and their differences were worse than predicting none (1.04 against 0.54 J/m²). The dipole is unchecked. Where two metals' barriers were calculated to differ by 0.65 eV or more, the measured difference was typically a third of that, so a ranking of metals is the calculation's, and may not hold in real contacts. The 25 electron barriers that were calculated at 0.6 eV or less, with 1.5 eV or more for holes, were 0.5 eV too low on average. About a fifth of the library was added after this comparison: most of its magnets, ordered alloys and semimetals, every crystal of over 24 atoms, and those with Pr, Nd or a noble gas. Eleven electron barriers with those metals, seven of them Cr's, were then 0.77 eV off, or 0.43 without Cr on BN, which was 2.2 eV too low. Three more were stopped unfinished.", "properties": {"electron barrier": {"bar": "missed, with an error in a change of substrate of 0.63 eV, against a bar of 0.40 and 1.31 for predicting no change", "least_change_taken_as_resolved": "0.65 eV"}, "hole barrier": {"bar": "missed, with an error in a change of substrate of 0.80 eV, against a bar of 0.40 and 1.71 for predicting no change", "least_change_taken_as_resolved": "0.8 eV"}}, "failed": {"a barrier's change between two metals on one substrate": "an error of 0.44 eV, against a bar of 0.40 and 0.38 for predicting no change", "work of separation": "an error in a change of 1.04 J/m², against a bar of 0.45 and 0.54 for predicting no change"}}, "known_limit": "Against measurements of liquid metals on crystals with a gap, this method's works of separation did worse than predicting no change. They are those of ideal, clean faces, and can be many times the measured ones, above all on diamond, SiC and nitrides.", "warnings": ["Nothing tests how far the two crystals would react in time, or whether this interface could be grown. Other faces, endings or oxygen contents can give very different values."], "caution": "Some of these results are doubtful; see the notes after them.", "substrate": {"formula": "InPO4", "space_group": "Cmcm", "lattice_lengths_A": [5.329, 7.944, 6.783], "face": "(011)", "cells_in_the_ending": 1, "outer_planes_before_relaxing": "O₄, P at 0.6 Å, In₂ at 1.1 Å, P at 1.7 Å", "on_the_relaxed_bare_face": "each element's outermost atom lies at a depth of 0.0 Å for O, 0.6 Å for P and 1.0 Å for In", "hse06_gap_eV": 4.53, "r2scan_rvv10_gap_without_spin_orbit_coupling_eV": 3.34, "spin_orbit_coupling_included": true, "bare_ionisation_energy_eV": 9.04, "bare_electron_affinity_eV": 4.51}, "film": {"formula": "Au", "space_group": "Fm-3m", "lattice_lengths_A": [4.112, 4.112, 4.112], "face": "(111)", "cells_in_the_ending": 1, "outer_planes_before_relaxing": "Au, Au at 2.4 Å", "note": "The lattice lengths are the unstrained crystal's, and the bare levels the strained film's.", "bare_work_function_eV": 5.25}, "fit": "15 cells of Au(111) on 2 of InPO₄(011), with [31-4] along [01-1], in 111.3 Å² and 243 atoms; the film is strained by +2.9% and −1.5% in the plane and −1.0% along its normal", "values": {"electron_barrier_eV": 1.83, "hole_barrier_eV": 2.7, "work_of_separation_J_per_m2": null, "shortest_distance_across_A": 2.27, "interface_dipole_eV": -1.09}, "standard_errors": {}, "definitions": {"electron_barrier_eV": "The substrate's conduction edge less the Fermi level.", "hole_barrier_eV": "The Fermi level less the substrate's valence edge.", "work_of_separation_J_per_m2": "The energy to part the interface into two relaxed slabs, with the film still strained.", "shortest_distance_across_A": "The shortest distance between an atom of the substrate and one of the film.", "interface_dipole_eV": "How far joining raises the film's levels against the substrate's, from where a common vacuum level puts them."}, "search": ["InPO₄ ends, before relaxing and in one cell of its face, in O₄, P at 0.6 Å, In₂ at 1.1 Å, P at 1.7 Å"], "other_endings": [], "bonding": "shortest distance across 2.27 Å (Au–O, the film's atom first); contacts within 1.17 times their covalent radii and 0.7 Å of both atoms' shortest: Au–O 3.6 per nm² at 2.27–2.36 Å, Au–In 2.7 per nm² at 2.72–2.86 Å", "structure": {"cell_A": [[0.0, 10.446, 0.0], [-10.658, 0.0, 0.0], [0.0, 0.0, 43.2]], "symbols": "O O O O P In In P O O O O O O O O P In In P O O O O O O O O P In In P O O O O O O O O P In In P O O O O O O O O P In In P O O O O O O O O P In In P O O O O O O O O P In In P O O O O O O O O P In In P O O O O O O O O P In In P O O O O O O O O P In In P O O O O O O O O P In In P O O O O O O O O P In In P O O O O O O O O P In In P O O O O O O O O P In In P O O O O Au Au Au Au Au Au Au Au Au Au Au Au Au Au Au Au Au Au Au Au Au Au Au Au Au Au Au Au Au Au Au Au Au Au Au Au Au Au Au Au Au Au Au Au Au Au Au Au Au Au Au Au Au Au Au Au Au Au Au Au Au Au Au Au Au Au Au Au Au Au Au Au Au Au Au", "substrate_atoms": 168, "positions_from_the_learned_potential_A": [[-4.07, 1.24, 7.12], [-1.26, 1.23, 7.12], [-5.32, 9.51, 7.18], [-5.33, 4.18, 6.96], [-5.33, 0.57, 7.67], [-2.66, 2.31, 8.18], [-5.33, 7.88, 8.34], [-5.33, 4.44, 8.4], [-5.33, 0.65, 9.2], [-5.33, 5.96, 8.83], [-1.29, 3.84, 9.13], [-4.03, 3.84, 9.13], [-1.4, 8.65, 9.74], [-3.93, 8.66, 9.74], [-2.67, 6.53, 9.79], [-2.67, 1.14, 9.9], [-2.66, 7.94, 10.32], [-5.33, 9.95, 10.88], [-2.66, 4.65, 10.7], [-2.66, 1.43, 11.38], [-2.67, 8.18, 11.81], [-2.67, 2.89, 11.78], [-3.93, 0.75, 12.0], [-1.4, 0.75, 12.0], [-4.05, 5.57, 12.24], [-1.28, 5.57, 12.24], [-5.33, 3.45, 12.39], [-5.33, 8.59, 12.46], [-5.33, 4.89, 12.86], [-2.66, 6.86, 13.4], [-5.33, 1.64, 13.4], [-5.33, 8.83, 13.95], [-5.33, 5.13, 14.35], [-5.33, 10.27, 14.42], [-1.27, 8.14, 14.54], [-4.06, 8.14, 14.54], [-1.39, 2.56, 14.85], [-3.94, 2.56, 14.85], [-2.66, 0.43, 14.96], [-2.66, 5.57, 15.04], [-2.66, 1.87, 15.44], [-5.33, 3.84, 15.98], [-2.66, 9.06, 15.98], [-2.66, 5.81, 16.53], [-2.66, 2.11, 16.93], [-2.66, 7.25, 17.0], [-3.94, 5.12, 17.12], [-1.39, 5.12, 17.12], [-4.06, 9.98, 17.42], [-1.27, 9.98, 17.42], [-5.33, 7.86, 17.54], [-5.33, 2.55, 17.62], [-5.33, 9.29, 18.01], [-2.66, 0.82, 18.56], [-5.33, 6.04, 18.56], [-5.33, 2.79, 19.11], [-5.31, 9.57, 19.51], [-5.35, 4.23, 19.59], [-1.28, 2.1, 19.72], [-4.05, 2.11, 19.72], [-1.4, 6.94, 20.03], [-3.94, 6.94, 20.05], [-2.67, 4.79, 20.2], [-2.66, 10.03, 20.31], [-2.67, 6.25, 20.64], [-5.33, 8.31, 21.13], [-2.65, 3.0, 21.21], [-2.66, 10.23, 21.81], [-2.67, 6.45, 22.14], [-2.66, 1.22, 22.3], [-3.96, 9.55, 22.4], [-1.4, 9.5, 22.42], [-4.02, 3.89, 22.79], [-1.25, 3.83, 22.78], [-5.33, 1.8, 22.86], [-5.39, 6.87, 22.61], [-5.39, 3.27, 23.24], [-2.61, 5.22, 23.85], [-5.38, 10.45, 23.88], [-5.45, 7.01, 24.11], [-5.74, 3.61, 24.66], [-5.55, 8.45, 24.63], [-1.27, 6.67, 24.67], [-4.18, 6.37, 24.72], [-9.4, 1.24, 7.12], [-6.59, 1.23, 7.12], [-10.65, 9.51, 7.18], [-0.0, 4.18, 6.96], [-10.66, 0.57, 7.67], [-7.99, 2.31, 8.18], [-10.65, 7.88, 8.34], [-10.66, 4.44, 8.4], [-0.0, 0.65, 9.2], [-0.0, 5.96, 8.83], [-6.62, 3.84, 9.13], [-9.36, 3.84, 9.13], [-6.73, 8.65, 9.74], [-9.26, 8.66, 9.74], [-8.0, 6.53, 9.79], [-8.0, 1.14, 9.9], [-7.99, 7.94, 10.32], [-10.66, 9.95, 10.88], [-7.99, 4.65, 10.7], [-7.99, 1.43, 11.38], [-7.99, 8.18, 11.81], [-8.0, 2.89, 11.78], [-9.26, 0.75, 12.0], [-6.73, 0.75, 12.0], [-9.38, 5.57, 12.24], [-6.61, 5.57, 12.24], [-0.0, 3.45, 12.39], [0.0, 8.59, 12.46], [0.0, 4.89, 12.86], [-7.99, 6.86, 13.4], [0.0, 1.64, 13.4], [0.0, 8.83, 13.95], [0.0, 5.13, 14.35], [0.0, 10.27, 14.42], [-6.6, 8.14, 14.54], [-9.39, 8.14, 14.54], [-6.72, 2.56, 14.85], [-9.27, 2.56, 14.85], [-7.99, 0.43, 14.96], [-7.99, 5.57, 15.04], [-7.99, 1.87, 15.44], [0.0, 3.84, 15.98], [-7.99, 9.06, 15.98], [-7.99, 5.81, 16.53], [-7.99, 2.11, 16.93], [-7.99, 7.25, 17.0], [-9.27, 5.12, 17.12], [-6.72, 5.12, 17.12], [-9.39, 9.98, 17.42], [-6.6, 9.98, 17.42], [0.0, 7.86, 17.54], [0.0, 2.55, 17.62], [0.0, 9.29, 18.01], [-7.99, 0.82, 18.56], [0.0, 6.04, 18.56], [0.0, 2.79, 19.11], [-0.01, 9.57, 19.51], [-10.64, 4.22, 19.59], [-6.6, 2.08, 19.69], [-9.39, 2.08, 19.69], [-6.72, 7.02, 19.93], [-9.27, 7.04, 19.92], [-8.02, 4.89, 20.1], [-7.98, 10.0, 20.23], [-8.0, 6.35, 20.5], [-0.02, 8.3, 21.12], [-7.99, 3.02, 21.03], [-8.0, 10.26, 21.72], [-8.01, 6.63, 22.0], [-7.98, 1.26, 22.17], [-9.29, 9.58, 22.29], [-6.72, 9.57, 22.33], [-9.37, 3.8, 22.55], [-6.56, 3.93, 22.4], [-10.65, 1.67, 22.87], [-10.61, 6.83, 22.56], [-10.59, 3.13, 23.29], [-7.97, 5.18, 23.46], [-10.61, 10.33, 23.93], [-10.53, 6.95, 24.06], [-10.4, 3.36, 24.76], [-10.04, 8.33, 24.55], [-6.69, 6.27, 24.67], [-9.54, 5.91, 24.63], [-8.48, 4.74, 36.24], [-10.13, 5.21, 33.84], [-9.64, 3.59, 31.5], [-8.41, 4.73, 29.19], [-10.05, 5.23, 26.94], [-5.64, 5.44, 36.24], [-7.28, 5.91, 33.84], [-6.8, 4.29, 31.5], [-5.55, 5.41, 29.21], [-7.2, 5.89, 26.97], [-2.79, 6.14, 36.24], [-4.44, 6.6, 33.84], [-3.96, 4.99, 31.5], [-2.7, 6.13, 29.2], [-4.3, 6.64, 27.02], [-9.19, 1.96, 36.24], [-0.18, 2.42, 33.84], [-10.35, 0.81, 31.5], [-9.16, 1.95, 29.13], [-0.18, 2.44, 26.79], [-6.35, 2.65, 36.24], [-8.0, 3.12, 33.84], [-7.51, 1.5, 31.5], [-6.28, 2.61, 29.12], [-7.91, 3.08, 26.82], [-3.5, 3.35, 36.24], [-5.15, 3.82, 33.84], [-4.67, 2.2, 31.5], [-3.45, 3.34, 29.11], [-5.04, 3.77, 26.83], [-0.66, 4.05, 36.24], [-2.31, 4.51, 33.84], [-1.83, 2.9, 31.5], [-0.64, 4.06, 29.14], [-2.29, 4.46, 26.64], [-9.9, 9.62, 36.24], [-0.89, 10.08, 33.84], [-0.4, 8.47, 31.5], [-9.9, 9.69, 29.13], [-0.89, 10.22, 26.5], [-7.06, 10.31, 36.24], [-8.71, 0.34, 33.84], [-8.22, 9.16, 31.5], [-7.05, 10.38, 29.1], [-8.72, 0.4, 26.54], [-4.22, 0.56, 36.24], [-5.86, 1.03, 33.84], [-5.38, 9.86, 31.5], [-4.2, 0.6, 29.11], [-5.85, 0.96, 26.41], [-1.37, 1.26, 36.24], [-3.02, 1.73, 33.84], [-2.54, 0.11, 31.5], [-1.34, 1.29, 29.08], [-3.04, 1.75, 26.6], [-7.77, 7.53, 36.24], [-9.42, 8.0, 33.84], [-8.93, 6.38, 31.5], [-7.73, 7.58, 29.18], [-9.34, 8.1, 26.9], [-4.93, 8.22, 36.24], [-6.57, 8.69, 33.84], [-6.09, 7.08, 31.5], [-4.88, 8.28, 29.18], [-6.57, 8.75, 26.88], [-2.08, 8.92, 36.24], [-3.73, 9.39, 33.84], [-3.25, 7.77, 31.5], [-2.04, 9.01, 29.1], [-3.66, 9.5, 26.74], [-10.61, 6.83, 36.24], [-1.6, 7.3, 33.84], [-1.11, 5.68, 31.5], [-10.56, 6.88, 29.18], [-1.56, 7.41, 26.9]], "relaxed_positions_A": [[-4.07, 1.24, 7.12], [-1.26, 1.23, 7.12], [-5.32, 9.51, 7.18], [-5.33, 4.18, 6.96], [-5.33, 0.57, 7.67], [-2.66, 2.31, 8.18], [-5.33, 7.88, 8.34], [-5.33, 4.44, 8.4], [-5.33, 0.65, 9.2], [-5.33, 5.96, 8.83], [-1.29, 3.84, 9.13], [-4.03, 3.84, 9.13], [-1.4, 8.65, 9.74], [-3.93, 8.66, 9.74], [-2.67, 6.53, 9.79], [-2.67, 1.14, 9.9], [-2.66, 7.94, 10.32], [-5.33, 9.95, 10.88], [-2.66, 4.65, 10.7], [-2.66, 1.43, 11.38], [-2.67, 8.18, 11.81], [-2.67, 2.89, 11.78], [-3.93, 0.75, 12.0], [-1.4, 0.75, 12.0], [-4.05, 5.57, 12.24], [-1.28, 5.57, 12.24], [-5.33, 3.45, 12.39], [-5.33, 8.59, 12.46], [-5.33, 4.89, 12.86], [-2.66, 6.86, 13.4], [-5.33, 1.64, 13.4], [-5.33, 8.83, 13.95], [-5.33, 5.13, 14.35], [-5.33, 10.27, 14.42], [-1.27, 8.14, 14.54], [-4.06, 8.14, 14.54], [-1.39, 2.56, 14.85], [-3.94, 2.56, 14.85], [-2.66, 0.43, 14.96], [-2.66, 5.57, 15.04], [-2.66, 1.87, 15.44], [-5.33, 3.84, 15.98], [-2.66, 9.06, 15.98], [-2.66, 5.81, 16.53], [-2.66, 2.11, 16.93], [-2.66, 7.25, 17.0], [-3.94, 5.12, 17.12], [-1.39, 5.12, 17.12], [-4.06, 9.98, 17.42], [-1.27, 9.98, 17.42], [-5.33, 7.86, 17.54], [-5.33, 2.55, 17.62], [-5.33, 9.29, 18.01], [-2.66, 0.82, 18.56], [-5.33, 6.04, 18.56], [-5.33, 2.79, 19.11], [-5.31, 9.56, 19.51], [-5.35, 4.23, 19.58], [-1.28, 2.1, 19.71], [-4.05, 2.1, 19.71], [-1.41, 6.94, 20.03], [-3.94, 6.94, 20.04], [-2.67, 4.79, 20.17], [-2.66, 10.02, 20.29], [-2.67, 6.23, 20.64], [-5.33, 8.31, 21.13], [-2.66, 3.0, 21.22], [-2.67, 10.22, 21.79], [-2.67, 6.42, 22.14], [-2.67, 1.22, 22.27], [-3.97, 9.55, 22.38], [-1.41, 9.5, 22.39], [-4.03, 3.89, 22.76], [-1.26, 3.81, 22.76], [-5.35, 1.8, 22.8], [-5.4, 6.87, 22.6], [-5.4, 3.27, 23.21], [-2.62, 5.2, 23.87], [-5.39, 10.46, 23.88], [-5.46, 7.01, 24.1], [-5.73, 3.59, 24.64], [-5.54, 8.45, 24.62], [-1.3, 6.71, 24.65], [-4.22, 6.34, 24.72], [-9.4, 1.24, 7.12], [-6.59, 1.23, 7.12], [-10.65, 9.51, 7.18], [-0.0, 4.18, 6.96], [-10.66, 0.57, 7.67], [-7.99, 2.31, 8.18], [-10.65, 7.88, 8.34], [-10.66, 4.44, 8.4], [-0.0, 0.65, 9.2], [-0.0, 5.96, 8.83], [-6.62, 3.84, 9.13], [-9.36, 3.84, 9.13], [-6.73, 8.65, 9.74], [-9.26, 8.66, 9.74], [-8.0, 6.53, 9.79], [-8.0, 1.14, 9.9], [-7.99, 7.94, 10.32], [-10.66, 9.95, 10.88], [-7.99, 4.65, 10.7], [-7.99, 1.43, 11.38], [-7.99, 8.18, 11.81], [-8.0, 2.89, 11.78], [-9.26, 0.75, 12.0], [-6.73, 0.75, 12.0], [-9.38, 5.57, 12.24], [-6.61, 5.57, 12.24], [-0.0, 3.45, 12.39], [0.0, 8.59, 12.46], [0.0, 4.89, 12.86], [-7.99, 6.86, 13.4], [0.0, 1.64, 13.4], [0.0, 8.83, 13.95], [0.0, 5.13, 14.35], [0.0, 10.27, 14.42], [-6.6, 8.14, 14.54], [-9.39, 8.14, 14.54], [-6.72, 2.56, 14.85], [-9.27, 2.56, 14.85], [-7.99, 0.43, 14.96], [-7.99, 5.57, 15.04], [-7.99, 1.87, 15.44], [0.0, 3.84, 15.98], [-7.99, 9.06, 15.98], [-7.99, 5.81, 16.53], [-7.99, 2.11, 16.93], [-7.99, 7.25, 17.0], [-9.27, 5.12, 17.12], [-6.72, 5.12, 17.12], [-9.39, 9.98, 17.42], [-6.6, 9.98, 17.42], [0.0, 7.86, 17.54], [0.0, 2.55, 17.62], [0.0, 9.29, 18.01], [-7.99, 0.82, 18.56], [0.0, 6.04, 18.56], [0.0, 2.79, 19.11], [-0.01, 9.57, 19.5], [-10.64, 4.23, 19.58], [-6.6, 2.08, 19.68], [-9.39, 2.08, 19.68], [-6.72, 7.02, 19.92], [-9.27, 7.03, 19.91], [-8.01, 4.88, 20.06], [-7.98, 9.99, 20.21], [-8.0, 6.34, 20.5], [-0.02, 8.3, 21.12], [-8.0, 3.02, 21.04], [-8.0, 10.25, 21.71], [-8.01, 6.59, 21.99], [-7.98, 1.25, 22.15], [-9.29, 9.58, 22.28], [-6.73, 9.56, 22.32], [-9.38, 3.8, 22.51], [-6.58, 3.94, 22.39], [-10.65, 1.65, 22.79], [-10.62, 6.82, 22.55], [-10.6, 3.1, 23.25], [-8.0, 5.16, 23.47], [-10.62, 10.34, 23.93], [-10.55, 6.95, 24.05], [-10.39, 3.3, 24.72], [-10.03, 8.31, 24.54], [-6.73, 6.29, 24.65], [-9.59, 5.87, 24.62], [-8.45, 4.76, 36.17], [-10.1, 5.23, 33.77], [-9.62, 3.61, 31.43], [-8.39, 4.73, 29.15], [-10.05, 5.24, 26.91], [-5.61, 5.46, 36.17], [-7.26, 5.92, 33.77], [-6.77, 4.31, 31.43], [-5.53, 5.42, 29.15], [-7.19, 5.86, 26.94], [-2.77, 6.15, 36.17], [-4.42, 6.62, 33.77], [-3.93, 5.0, 31.43], [-2.66, 6.13, 29.15], [-4.27, 6.65, 26.99], [-9.16, 1.98, 36.17], [-0.15, 2.44, 33.77], [-10.33, 0.83, 31.43], [-9.14, 1.97, 29.1], [-0.08, 2.44, 26.79], [-6.32, 2.67, 36.17], [-7.97, 3.14, 33.77], [-7.48, 1.52, 31.43], [-6.24, 2.62, 29.08], [-7.86, 3.07, 26.81], [-3.48, 3.37, 36.17], [-5.13, 3.84, 33.77], [-4.64, 2.22, 31.43], [-3.41, 3.35, 29.08], [-5.0, 3.76, 26.81], [-0.64, 4.06, 36.17], [-2.28, 4.53, 33.77], [-1.8, 2.92, 31.43], [-0.62, 4.06, 29.1], [-2.22, 4.41, 26.6], [-9.87, 9.64, 36.17], [-0.86, 10.1, 33.77], [-0.38, 8.49, 31.43], [-9.88, 9.7, 29.09], [-0.86, 10.24, 26.5], [-7.03, 10.33, 36.17], [-8.68, 0.35, 33.77], [-8.19, 9.18, 31.43], [-7.05, 10.39, 29.05], [-8.67, 0.39, 26.53], [-4.19, 0.58, 36.17], [-5.84, 1.05, 33.77], [-5.35, 9.88, 31.43], [-4.19, 0.61, 29.07], [-5.81, 0.94, 26.43], [-1.35, 1.28, 36.17], [-2.99, 1.75, 33.77], [-2.51, 0.13, 31.43], [-1.34, 1.3, 29.05], [-3.02, 1.73, 26.59], [-7.74, 7.55, 36.17], [-9.39, 8.01, 33.77], [-8.9, 6.4, 31.43], [-7.71, 7.58, 29.14], [-9.33, 8.09, 26.87], [-4.9, 8.24, 36.17], [-6.55, 8.71, 33.77], [-6.06, 7.09, 31.43], [-4.86, 8.29, 29.13], [-6.57, 8.73, 26.86], [-2.06, 8.94, 36.17], [-3.71, 9.41, 33.77], [-3.22, 7.79, 31.43], [-2.03, 9.01, 29.08], [-3.61, 9.49, 26.71], [-10.58, 6.85, 36.17], [-1.57, 7.32, 33.77], [-1.09, 5.7, 31.43], [-10.54, 6.9, 29.14], [-1.54, 7.46, 26.88]], "largest_force_eV_per_A": 0.076}, "notes_on_the_results": {"warnings": ["Alone, the slab of InPO₄ has rearranged, moving an atom of O by 1.4 Å. Its bare levels are that slab's, and the work is measured against it.", "The method joins the film to the table's slab again only where under 0.5 J/m² of work is left, so this joined cell is the search's own, and may not be the lowest. A lower one would have a higher work, and could have another line-up and dipole.", "The comparison with measurements had each search's own bare slabs and joined cell, so it doesn't test a work that is found this way."], "why_null": "Values of work_of_separation_J_per_m2 that aren't known to be sound are left out."}, "run_times": ["structure search with the learned potential PET-MAD and D3 (243 atoms): 721 s on 16 vCPUs (AMD EPYC).", "r²SCAN+rVV10 potentials and edges of a bulk crystal in our DFT code (12 atoms): 8 s on 16 vCPUs (AMD EPYC).", "HSE06 band edges of a bulk crystal in our DFT code (12 atoms): 18 s on 16 vCPUs (AMD EPYC).", "r²SCAN+rVV10 relaxation of a slab in our DFT code, 3 runs (75 to 243 atoms): 139 to 1,736 s each on 16 vCPUs (Intel Xeon).", "r²SCAN+rVV10 single point of a slab in our DFT code (243 atoms): 362 s on 60 vCPUs (Intel Xeon).", "r²SCAN+rVV10 single point of a slab in our DFT code, 2 runs (75 to 168 atoms): 166 to 403 s each on 16 vCPUs (Intel Xeon).", "r²SCAN+rVV10 single point of the table's slab in our DFT code (168 atoms): 181 s on 16 vCPUs (AMD EPYC).", "HSE06 band edges of InPO₄, at listed points and over the zone, in our DFT code (12 atoms): 13 s on 16 vCPUs (AMD EPYC)."]}